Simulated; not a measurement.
{"subject": "Segregation of Sb to the Σ13 (431)[-111] symmetric tilt boundary of Mo (bcc)", "series": ["Guests at the Σ13 (431)[-111] symmetric tilt boundary of Mo (bcc), in which the guest changes", "Sb at the grain boundaries of Mo (bcc), in which the boundary changes", "Sb at the Σ13 (431)[-111] symmetric tilt boundary of bcc metals, in which the host changes"], "method": "Plane-wave PAW r²SCAN, at a cutoff of 450 eV, with no spin–orbit coupling, zero-point energy or entropy. The periodic cell has 160 sites and one guest for every 1.01 nm² of the boundary, 10.3 Å from its images. Its size is fixed, and its second boundary, whose atoms are held, is 12.6 Å away. The learned potential PET-MAD proposed forms at the boundary from 21 starts. r²SCAN relaxed 6 of those forms, mostly the likeliest to be lowest. The perfect crystal, in a cell of 128 sites, was searched likewise. The starts had the guest both on sites and in holes, and an atom that it replaces goes to the perfect crystal. A guest beside a vacancy wasn't tried, and a large one may lie lower there. Relaxations ran to 0.015 eV/Å, looser than the program's default, on 4 k-points with a Gaussian smearing of 0.25 eV. Each energy is a single point on 24 k-points, at a smearing of 0.15 eV, with a search for lower electronic states, extrapolated to no smearing. In those the program solves a few k-points and interpolates to the rest, which isn't its default, and the search's trials take a coarser mesh. The other cells' meshes are about as dense. The other methods are such single points on r²SCAN's lowest structures, scaled to their own volume of Mo: PBEsol (300 eV, lengths × 0.9932) and RPBE (300 eV, lengths × 1.008). Neighbours are an element's atoms up to 1.25 times as far as its nearest. A segregation energy is a form's energy less that of the guest's lowest form in the perfect crystal, so a negative one means that the boundary binds it. Whether the guest would dissolve or precipitate isn't tested.", "known_errors": "In our tests on 14 cases in metals, twice the area moved the lowest segregation energy by 0.04 eV on average (6% of the mean size, and at most 0.20 eV), and the change in the work of separation by 0.05 eV on average (5% of the mean size, and at most 0.39 eV). Harder searches on other potentials found a form over 0.05 eV lower, in the bulk or at the boundary, in none of 40 random cases, and on the faces in 1 of 40.", "lab_check": "This sort missed its lab check, of segregation energies in metals. Differences between guests' enthalpies in one metal were off by 0.43 eV, or 139% of their measured size. The median of three of our higher-energy boundaries stood for a polycrystal. Ours is the lowest site's energy at 0 K, while a measurement is made hot, and averages over many sites.", "clean_boundary": {"method": "r²SCAN", "crystal": "bcc", "sigma": 13, "disorientation_deg": 27.8, "energy_J_m2": 1.931, "excess_volume_A": 0.25, "work_of_separation_J_m2": 4.53, "roomiest_hole_radius_A": 2.06, "roomiest_hole_radius_in_the_bulk_A": 1.76, "repeat_in_coincidence_cells": 1, "found_by": "A search of 2,399 trials on interatomic potentials, ranked by the learned PET-MAD, varied the grains' slide, the boundary's number of atoms and its repeat, at the crystal's composition. r²SCAN relaxed the lowest candidates, and this is the lowest of those that ended soundly, or the simplest that ties with it."}, "in_the_perfect_crystal": [{"form": "in place of Mo", "r²SCAN": {"site_without_the_guest": {"neighbours": "14 Mo at a mean 2.91 Å", "Voronoi_volume_A3": 15.6}, "guest_to_neighbours_A": {"Mo": [2.79, 2.79, 2.79, 2.79, 2.8, 2.8, 2.8, 2.8, 3.15, 3.15, 3.15, 3.15, 3.15, 3.15]}, "guest_Voronoi_volume_A3": 16.5, "largest_move_of_the_host_A": 0.07, "guest_Bader_charge_e": -0.5}}], "at_the_boundary": [{"form": "in place of Mo, 0.9 Å from the plane (the roomiest site)", "such_places_per_nm2": 7.9, "r²SCAN": {"site_without_the_guest": {"neighbours": "12 Mo at a mean 2.95 Å", "Voronoi_volume_A3": 17.7}, "guest_to_neighbours_A": {"Mo": [2.77, 2.8, 2.83, 2.87, 2.89, 2.92, 2.95, 3.0, 3.2, 3.21, 3.28, 3.31, 3.45]}, "guest_Voronoi_volume_A3": 18.7, "largest_move_of_the_host_A": 0.1, "guest_Bader_charge_e": -0.4, "segregation_energy_eV": -0.77}}, {"form": "in place of Mo, 0.6 Å from the plane (the tightest site)", "such_places_per_nm2": 7.9, "r²SCAN": {"site_without_the_guest": {"neighbours": "10 Mo at a mean 2.78 Å", "Voronoi_volume_A3": 15.5}, "guest_to_neighbours_A": {"Mo": [2.6, 2.64, 2.75, 2.79, 2.79, 2.79, 2.9, 2.98, 2.99, 3.09, 3.18]}, "guest_Voronoi_volume_A3": 16.7, "largest_move_of_the_host_A": 0.12, "guest_Bader_charge_e": -0.63, "segregation_energy_eV": -0.43}}, {"form": "in place of Mo, 1.7 Å from the plane", "such_places_per_nm2": 7.9, "r²SCAN": {"site_without_the_guest": {"neighbours": "9 Mo at a mean 2.78 Å", "Voronoi_volume_A3": 16.4}, "guest_to_neighbours_A": {"Mo": [2.61, 2.71, 2.75, 2.79, 2.81, 2.84, 2.93, 2.93, 2.98, 3.11, 3.24]}, "guest_Voronoi_volume_A3": 17.4, "largest_move_of_the_host_A": 0.14, "guest_Bader_charge_e": -0.51, "segregation_energy_eV": -0.41}}, {"form": "in place of Mo, 2.3 Å from the plane", "such_places_per_nm2": 7.9, "r²SCAN": {"site_without_the_guest": {"neighbours": "11 Mo at a mean 2.84 Å", "Voronoi_volume_A3": 16.2}, "guest_to_neighbours_A": {"Mo": [2.65, 2.75, 2.76, 2.77, 2.82, 2.88, 2.88, 2.89, 3.01, 3.17, 3.21, 3.28]}, "guest_Voronoi_volume_A3": 17.3, "largest_move_of_the_host_A": 0.15, "guest_Bader_charge_e": -0.48, "segregation_energy_eV": -0.38}}, {"form": "in place of Mo, 2.9 Å from the plane", "such_places_per_nm2": 7.9, "r²SCAN": {"site_without_the_guest": {"neighbours": "14 Mo at a mean 2.90 Å", "Voronoi_volume_A3": 15.5}, "guest_to_neighbours_A": {"Mo": [2.74, 2.76, 2.77, 2.77, 2.8, 2.82, 2.84, 2.87, 2.95, 3.11, 3.12, 3.17, 3.18, 3.22]}, "guest_Voronoi_volume_A3": 16.4, "largest_move_of_the_host_A": 0.1, "guest_Bader_charge_e": -0.48, "segregation_energy_eV": -0.08}}, {"form": "in place of Mo, 3.5 Å from the plane", "such_places_per_nm2": 7.9, "r²SCAN": {"site_without_the_guest": {"neighbours": "14 Mo at a mean 2.92 Å", "Voronoi_volume_A3": 15.9}, "guest_to_neighbours_A": {"Mo": [2.73, 2.77, 2.78, 2.79, 2.84, 2.88, 2.91, 2.94, 2.97, 3.12, 3.19, 3.23, 3.23, 3.26]}, "guest_Voronoi_volume_A3": 17.0, "largest_move_of_the_host_A": 0.22, "guest_Bader_charge_e": -0.51, "segregation_energy_eV": 0.08}}], "lowest_form": {"segregation_energy_eV": {"r²SCAN": -0.77, "PBEsol": -0.78, "RPBE": -0.78}, "agreement": "The methods agree on the sign. In r²SCAN, PBEsol and RPBE the boundary binds the guest. They span 0.01 eV, or 1% of the largest."}, "cohesion": {"method": "The cell is parted at the weakest cut that was found for the clean boundary (others may be as weak) by 13 Å of vacuum, with a dipole correction, and relaxed. The change in the work of separation is the guest's energy on the faces less that in its lowest form at the boundary (Rice and Wang's measure), so a positive one strengthens it and a negative one embrittles it. This is ideal brittle parting, with no plasticity, and it matters only as far as the guest gathers there. r²SCAN relaxed 3 of the potential's forms on the faces.", "lab_check": "This sort passed its lab check, of the sign of a guest's effect on cohesion in metals. Most of those measurements are loose, and the size of the change is unchecked.", "with_the_guest_in_its_lowest_form_on_or_just_under_either_face": {"form": "in place of Mo, 0.4 Å beyond the outermost plane of a face", "r²SCAN": {"site_without_the_guest": {"neighbours": "8 Mo at a mean 2.80 Å"}, "guest_off_that_site_A": 0.46, "guest_to_neighbours_A": {"Mo": [2.79, 2.86, 2.93, 2.93, 2.94, 3.16, 3.18, 3.4]}, "largest_move_of_the_host_A": 0.14, "guest_Bader_charge_e": -0.54, "change_in_work_function_eV": 0.02, "segregation_energy_eV": -3.33}, "change_in_work_of_separation_eV_per_guest": {"r²SCAN": -2.56, "PBEsol": -2.42, "RPBE": -2.38}, "at_this_coverage": {"r²SCAN": {"J_m2": -0.41, "percent_of_the_clean_work": -8.9}}, "agreement": "The methods agree on the sign. In r²SCAN, PBEsol and RPBE it lowers the work of separation of the boundary. They span 0.18 eV, or 7% of the largest."}, "with_the_guest_left_where_that_cut_finds_it": {"form": "in place of Mo, in the outermost plane of a face", "r²SCAN": {"site_without_the_guest": {"neighbours": "10 Mo at a mean 2.85 Å"}, "guest_off_that_site_A": 0.55, "guest_to_neighbours_A": {"Mo": [2.83, 2.83, 2.83, 2.86, 3.07, 3.11, 3.15, 3.16, 3.48, 3.48]}, "largest_move_of_the_host_A": 0.12, "guest_Bader_charge_e": -0.5, "change_in_work_function_eV": -0.05, "segregation_energy_eV": -2.71}, "change_in_work_of_separation_eV_per_guest": {"r²SCAN": -1.94, "PBEsol": -1.85, "RPBE": -1.82}, "at_this_coverage": {"r²SCAN": {"J_m2": -0.31, "percent_of_the_clean_work": -6.8}}, "agreement": "The methods agree on the sign. In r²SCAN, PBEsol and RPBE it lowers the work of this parting, which isn't the easiest. They span 0.12 eV, or 6% of the largest."}}, "structure": {"about": "The lowest form at the boundary, relaxed in r²SCAN, in Å, from the guest outwards. The boundary is normal to z.", "cell": [[10.915, 0.0, 0.0], [-4.548, 9.276, 0.0], [0.0, 0.0, 25.211]], "atoms": "Sb 0.00 0.00 0.00; Mo -0.81 2.64 0.19; Mo 2.79 0.00 -0.15; Mo -2.83 -0.05 -0.13; Mo -1.29 -2.14 1.42; Mo 1.45 -2.07 1.39; Mo 0.91 1.71 -2.19; Mo 0.77 -2.68 -0.97; Mo -0.98 -0.80 -2.72; Mo 1.93 2.54 0.17; Mo -0.48 -0.39 3.15; Mo -1.82 1.67 -2.16; Mo 1.76 -0.78 -2.69; Mo -1.97 -2.67 -0.94; Mo 1.24 2.05 2.54; Mo -1.50 2.05 2.53; Mo 2.26 -0.38 3.13; Mo -3.54 2.53 0.17; Mo -3.20 -0.38 3.12; Mo 3.51 -2.63 -0.94; Mo -0.01 4.24 -1.56; Mo 3.64 1.68 -2.17; Mo -3.70 -0.79 -2.68; Mo -0.02 0.99 -4.60; Mo -0.04 -3.30 -3.40; Mo -4.01 -2.10 1.41; Mo 0.45 -2.93 3.73; Mo 4.19 -2.09 1.40; Mo -0.50 -4.64 1.68; Mo 3.96 2.02 2.51; Mo 0.41 1.38 4.96; Mo 2.72 4.23 -1.53; Mo -2.29 -2.95 3.72; Mo -2.75 4.24 -1.54; Mo 4.50 -0.78 -2.69; Mo -4.23 2.02 2.51; Mo -4.56 1.68 -2.17; Mo 2.21 -4.60 1.69; Mo -0.95 3.49 -4.00; Mo 2.69 -3.28 -3.38; Mo 2.71 0.99 -4.60; Mo 5.44 0.00 -0.13; Mo -2.75 0.99 -4.60; Mo -2.77 -3.29 -3.39; Mo 0.86 -1.50 -5.20; Mo 1.79 3.49 -4.00; Mo -2.32 1.38 4.96; Mo 3.17 -2.93 3.73; Mo -1.87 -1.50 -5.19; Mo -0.53 3.89 4.25; Mo 3.12 4.63 1.67; Mo -1.40 -1.12 5.55; Mo 1.33 -1.13 5.57; Mo 4.98 -0.39 3.12; Mo 3.15 1.37 4.96; Mo 2.21 3.88 4.24; Mo -3.66 3.48 -3.99; Mo 3.59 -1.50 -5.19; Mo -3.25 3.88 4.25; Mo -6.26 2.54 0.17; Mo 6.22 -2.64 -0.93; Mo 4.06 -1.13 5.56; Mo 4.95 -4.63 1.69; Mo -4.13 -1.13 5.56; Mo 0.85 2.78 -6.45; Mo -5.47 4.22 -1.55; Mo -4.59 -1.50 -5.19; Mo -0.95 0.28 -7.05; Mo -0.93 -4.01 -5.86; Mo -0.48 -3.63 6.16; Mo 5.42 -3.29 -3.39; Mo -5.04 1.37 4.95; Mo -5.48 0.99 -4.60; Mo -1.87 2.78 -6.45; Mo 1.78 0.28 -7.05; Mo 1.80 -4.01 -5.86; Mo -0.48 0.64 7.43; Mo 2.25 -3.63 6.17; Mo 1.31 3.16 6.76; Mo 5.90 -2.94 3.73; Mo -1.42 3.16 6.76; Mo 2.25 0.64 7.43; Mo -3.20 -3.63 6.17; Mo 3.58 2.78 -6.45; Mo -3.68 0.28 -7.05; Mo -0.04 -2.22 -7.66; Mo -3.21 0.64 7.43; Mo 0.40 -1.85 8.02; Mo -5.97 3.88 4.24; Mo -6.41 3.49 -4.00; Mo 4.51 0.28 -7.05; Mo -4.60 2.78 -6.45; Mo 4.52 -4.01 -5.86; Mo 2.69 -2.23 -7.67; Mo -2.77 -2.23 -7.67; Mo -4.15 3.16 6.76; Mo -2.33 -1.85 8.02; Mo 4.98 -3.63 6.16; Mo 3.13 -1.85 8.02; Mo 4.98 0.64 7.43; Mo -0.07 2.09 -8.88; Mo 2.66 2.09 -8.88; Mo -2.80 2.09 -8.88; Mo 0.85 -0.46 -9.50; Mo 0.42 2.42 9.23; Mo -0.93 4.55 -8.37; Mo 5.42 -2.22 -7.67; Mo -1.88 -0.46 -9.50; Mo 1.80 4.55 -8.37; Mo 1.32 -4.35 8.62; Mo -1.41 -4.35 8.62; Mo -2.31 2.42 9.23; Mo 1.35 -0.08 9.94; Mo -1.38 -0.08 9.94; Mo 3.15 2.42 9.23; Mo 5.86 -1.84 8.02; Mo -6.87 3.16 6.76; Mo 7.25 -4.00 -5.87; Mo 3.58 -0.46 -9.50; Mo -3.65 4.55 -8.37; Mo 4.05 -4.35 8.62; Mo -0.85 -2.86 -10.11; Mo -4.61 -0.46 -9.50; Mo -5.52 2.09 -8.88; Mo 1.88 -2.86 -10.11; Mo 4.08 -0.08 9.94; Mo -4.11 -0.08 9.94; Mo -0.52 -2.54 10.45; Mo -5.04 2.42 9.23; Mo 2.21 -2.54 10.45; Mo -3.58 -2.86 -10.11; Mo -3.25 -2.54 10.45; Mo -1.08 1.24 -11.21; Mo 1.64 1.24 -11.21; Mo -6.38 4.55 -8.37; Mo 4.61 -2.86 -10.11; Mo 0.88 3.78 -10.93; Mo -1.85 3.78 -10.93; Mo 6.78 -4.35 8.62; Mo -0.39 1.78 11.67; Mo 4.93 -2.54 10.45; Mo 1.31 4.18 11.06; Mo -3.81 1.24 -11.21; Mo -1.42 4.18 11.06; Mo 2.33 1.78 11.67; Mo 4.37 1.24 -11.21; Mo -3.12 1.78 11.67; Mo -4.58 3.78 -10.93; Mo 0.42 -0.85 12.49; Mo -4.15 4.18 11.06; Mo -2.31 -0.85 12.49; Mo 3.15 -0.85 12.49; Mo 1.19 -3.40 -12.44; Mo -1.54 -3.40 -12.44; Mo -5.85 1.78 11.67; Mo 3.92 -3.40 -12.44; Mo -5.03 -0.85 12.49; Mo -7.31 3.78 -10.93; Mo -6.88 4.18 11.06; Mo 6.65 -3.40 -12.44"}, "run_times": ["relaxations with the learned potential PET-MAD, which propose the guest's sites, 3 runs (128 to 160 atoms): 89 to 157 s each on 16 vCPUs (AMD EPYC, Intel Xeon).", "r²SCAN relaxation, 12 runs (128 to 160 atoms): 177 to 1,348 s each on 8 vCPUs (AMD EPYC, Intel Xeon).", "r²SCAN single point, with a search for lower electronic states, in the DFT code, 9 runs (128 to 160 atoms): 340 to 2,265 s each on 16 vCPUs (AMD EPYC, Intel Xeon).", "PBEsol stresses of the perfect crystal, for its lattice, in the DFT code (1 atoms): 5 s on 16 vCPUs (AMD EPYC).", "PBEsol single point, with a search for lower electronic states, in the DFT code, 3 runs (128 to 160 atoms): 144 to 570 s each on 16 vCPUs (AMD EPYC, Intel Xeon).", "RPBE stresses of the perfect crystal, for its lattice, in the DFT code (1 atoms): 4 s on 16 vCPUs (AMD EPYC).", "RPBE single point, with a search for lower electronic states, in the DFT code, 3 runs (128 to 160 atoms): 100 to 781 s each on 16 vCPUs (AMD EPYC, Intel Xeon).", "PBEsol single point, with a search for lower electronic states, in the DFT code, 2 runs (160 atoms): 20 to 32 s each on one H200.", "RPBE single point, with a search for lower electronic states, in the DFT code, 2 runs (160 atoms): 21 to 28 s each on one H200.", "r²SCAN relaxation, 5 runs (160 to 161 atoms): 354 to 2,577 s each on 16 vCPUs (AMD EPYC, Intel Xeon).", "r²SCAN single point, with a search for lower electronic states, in the DFT code (160 atoms): 69 s on one H200.", "r²SCAN single point, with a search for lower electronic states, in the DFT code, 3 runs (160 to 161 atoms): 75 to 92 s each on one H100.", "PBEsol single point, with a search for lower electronic states, in the DFT code, 2 runs (160 atoms): 29 to 35 s each on one H100.", "RPBE single point, with a search for lower electronic states, in the DFT code, 2 runs (160 atoms): 36 to 38 s each on one H100."]}